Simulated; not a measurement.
{"property": "nucleation of a metal on a surface: a small cluster, flat against heaped", "metal": "Ag", "atoms": 4, "substrate": "bare TiN(111), ending in Ti", "series": ["Ag clusters on bare TiN(111), ending in Ti, by the number of atoms", "Clusters of 4 atoms on bare TiN(111), ending in Ti, by the metal", "Clusters of 4 Ag atoms, by the substrate"], "slab": "The slab was cut from the bulk crystal, with 7 atomic layers, of which 4 are Ti. The lowest 3 are held at the bulk's places. A held layer of O covers its back. Its cell has 96 atoms. This slab's lowest state is magnetic in r²SCAN+rVV10, and more weakly so in RPBE, which wasn't checked against a measurement.", "method": "Plane-wave PAW DFT, with a dipole correction, a 3×3 k-mesh and 0.15 eV of Gaussian smearing, from which the energies are extrapolated to none. PBEsol (cutoff 510 eV) chose the structures. r²SCAN+rVV10 (570 eV) and RPBE (510 eV) relaxed those again wherever they give a value, with no wider search. All are on r²SCAN+rVV10's lattice. In the DFT code each final energy had a search for lower electronic states with collinear spins, which doesn't try every magnetic order. There is no spin–orbit, zero-point or thermal term, and no vibrations were calculated. The free atom is in each method's lowest state, which needn't be the real atom's.", "search": "The learned potentials PET-MAD-S v1.6.0 and PET-OMat-S v1.0.0 (with D3) and a third one relaxed 450 random, grown and altered starts, and any that split or came within 4.3 Å of its periodic image was dropped. PBEsol at 450 eV on a 2×2 k-mesh shifted off Γ began to relax 17 of their low structures, and went on with 7, of which 4 had the full settings. A potential also chose some of the relaxations' steps, but every structure here ends on DFT's own forces (at most 0.06 eV/Å, or 0.08 in the other relaxed methods).", "definitions": "A cluster is heaped if an atom sits on top of others, or stands over 1.2 Å above one and clearly further from the slab, so an upright one counts. Any other is called flat, and can be tilted, puckered or even three-dimensional. Either may be a saddle. One under which a bond of the slab has parted counts apart, as reacted. Reactions, alloying and defects weren't searched for. But for their difference, the energies are of the lower of flat and heaped, and a positive binding is a gain.", "known_errors": "This method missed our own marks against measurements. In r²SCAN+rVV10, dimers' binding on metals had a median error of 47% (0.09 eV; always guessing the measured median gives 34%), too strong in 6 of 14, with the right sign in 10 of 11 changes over 0.1 eV. Lone atoms' binding, nearly all on metals, had a median error of 26% (0.53 eV; always guessing the measured median gives 15%), too strong in 21 of 26, with the right sign in 48 of 62 changes over 0.1 eV. Whether the flat cluster of six is the lower gave the observed wetting in 50 of 59 pairs, and wrongly said 'wets' in 9 and 'does not wet' in 0, while guessing that metals alone are wetted gets 50. No nitride, silica or passivated face was among these. A search of twice the effort from another seed, on 25 random pairs of this sort, ended over 0.1 eV lower for 8 of 129 structures and as much higher for 1 (by at most 1.2 eV, or 11% of that one's binding against free atoms). It found 6 forms that the first hadn't, and missed 3. With a denser mesh (and a metal one layer thicker) or a wider sheet, the binding per atom of 12 clusters of four against free atoms moved by at most 0.09 eV (2%). Heaped less flat moved by at most 0.11 eV (10% of its mean size), but for one case whose new search missed the lowest heap, by 2.0 eV.", "doubts": ["Some of these results are doubtful; see the notes after them."], "energies_eV": {"heaped less flat, for the whole cluster (positive if flat is lower)": {"PBEsol": 1.29, "r²SCAN+rVV10": 1.25, "RPBE": 0.98}, "binding per atom, against lone adatoms": {"PBEsol": 0.13, "r²SCAN+rVV10": 0.16, "RPBE": 0.02}, "binding of the last atom, against a lone adatom": {"PBEsol": 0.18, "r²SCAN+rVV10": 0.19, "RPBE": 0.0}, "energy per atom over the bulk metal": {"PBEsol": -0.32, "r²SCAN+rVV10": -0.21, "RPBE": -0.5}, "binding per atom, against free atoms": {"PBEsol": 3.4, "r²SCAN+rVV10": 3.39, "RPBE": 2.52}, "binding against two clusters, of 2 and 2 atoms": {"PBEsol": 0.25, "r²SCAN+rVV10": 0.31, "RPBE": -0.05}}, "agreement_on_the_sign": {"heaped less flat, for the whole cluster (positive if flat is lower)": "all 3 methods agree", "binding per atom, against lone adatoms": "too close to tell, as a value is within 0.04 eV of zero"}, "structures_in_PBEsol": {"surface_cell_ang": [[10.35, 0.0], [-5.17, 8.96]], "flat": {"shape": "planar", "raised_atoms": 0, "distances_between_neighbours_ang": [2.91, 2.91, 2.92, 2.92, 2.92], "each_atom's_nearest_in_the_slab_ang": ["Ti 2.75, Ti 2.77, Ti 2.80", "Ti 2.70, Ti 2.78, Ti 2.78", "Ti 2.74, Ti 2.74, Ti 2.78", "Ti 2.75, Ti 2.77, Ti 2.80"], "heights_over_the_clean_slab's_highest_atom_but_H_ang": [2.17, 2.15, 2.13, 2.17], "largest_move_of_a_slab_atom_but_H_ang": 0.02, "bader_charge_e": -2.24, "atoms'_Hirshfeld_moments_muB": [0.0, 0.0, 0.0, 0.0], "moment_of_the_cell_muB": 3.6, "work_function_eV": 3.97, "binding_within_the_cluster_lifted_off_and_frozen_eV": 4.8, "binding_of_that_frozen_cluster_to_the_slab_eV": 8.82, "distance_to_its_periodic_image_ang": 5.3, "atoms_from_its_middle_ang": ["Ag -1.26 0.73 0.01", "Ag -1.27 -2.19 0.00", "Ag 1.26 2.19 -0.02", "Ag 1.26 -0.73 0.01"], "nearest_slab_atoms_ang": ["Ti -0.44 -0.76 -2.15", "Ti -0.44 2.24 -2.16", "Ti 2.16 0.73 -2.16", "Ti -3.03 -2.25 -2.15", "Ti -0.43 -3.75 -2.15", "Ti 2.16 3.74 -2.15", "Ti -3.03 0.74 -2.15", "Ti 2.16 -2.26 -2.15"]}, "heaped": {"shape": "three-dimensional", "raised_atoms": 1, "distances_between_neighbours_ang": [2.73, 2.73, 2.73, 2.91, 2.91, 2.91], "each_atom's_nearest_in_the_slab_ang": ["Ti 4.31", "Ti 2.74, Ti 2.80, Ti 2.80", "Ti 2.74, Ti 2.80, Ti 2.80", "Ti 2.74, Ti 2.80, Ti 2.80"], "heights_over_the_clean_slab's_highest_atom_but_H_ang": [4.32, 2.18, 2.18, 2.18], "largest_move_of_a_slab_atom_but_H_ang": 0.02, "bader_charge_e": -1.79, "atoms'_Hirshfeld_moments_muB": [0.0, 0.0, 0.0, 0.0], "moment_of_the_cell_muB": 4.4, "work_function_eV": 4.22, "binding_within_the_cluster_lifted_off_and_frozen_eV": 4.28, "binding_of_that_frozen_cluster_to_the_slab_eV": 8.05, "distance_to_its_periodic_image_ang": 8.0, "atoms_from_its_middle_ang": ["Ag 0.00 0.00 1.61", "Ag 1.68 0.00 -0.54", "Ag -0.84 -1.46 -0.54", "Ag -0.84 1.46 -0.54"], "nearest_slab_atoms_ang": ["Ti 0.00 0.00 -2.70", "Ti -2.58 -1.49 -2.73", "Ti 0.00 -2.98 -2.73", "Ti -2.58 1.50 -2.73", "Ti 2.59 -1.49 -2.73", "Ti 0.00 2.98 -2.73", "Ti 2.59 1.49 -2.73"]}}, "lone_adatom": {"binding_against_the_free_atom_eV": {"PBEsol": 3.27, "r²SCAN+rVV10": 3.23, "RPBE": 2.5}, "in_PBEsol": {"each_atom's_nearest_in_the_slab_ang": ["Ti 2.72, Ti 2.73, Ti 2.74"], "heights_over_the_clean_slab's_highest_atom_but_H_ang": [2.1], "largest_move_of_a_slab_atom_but_H_ang": 0.02, "bader_charge_e": -0.64, "atoms'_Hirshfeld_moments_muB": [0.1], "moment_of_the_cell_muB": 5.9, "work_function_eV": 4.33}}, "free_atom's_unpaired_electrons": {"PBEsol": 1.0, "r²SCAN+rVV10": 1.0, "RPBE": 1.0}, "bulk_metal_cohesive_energy_eV": {"PBEsol": 3.09, "r²SCAN+rVV10": 3.17, "RPBE": 2.02}, "clean_slab_in_PBEsol": {"work_function_eV": 4.6}, "other_runs": "Those of the lone adatom, the clean slab and the other references are in this pair's record of two atoms, and each smaller cluster's in its own.", "notes_on_the_results": {"doubts": ["With 4 Ag a learned potential gave a lower structure that came too near its periodic image, such as an endless chain, so a larger cell may hold a lower and longer shape.", "The program questioned the state or energy of the lone adatom in r²SCAN+rVV10 (unconfirmed_state), the lone adatom in RPBE (unconfirmed_state), the flat cluster of 3 in r²SCAN+rVV10 (unconfirmed_state), the flat cluster in r²SCAN+rVV10 (unconfirmed_state), the flat cluster in RPBE (unconfirmed_state), the heaped cluster in PBEsol (unconfirmed_state) and the heaped cluster in r²SCAN+rVV10 (unconfirmed_state).", "The clean slab is magnetic in PBEsol, r²SCAN+rVV10 and RPBE, which may be an artefact, and the energies there include whatever of that magnetism the metal quenches."]}, "run_times": ["relaxations with a learned potential, and not DFT, 5 runs (100 atoms): 1 to 12 s each on one shared H100.", "search for a cluster's structures on the learned potential PET-MAD-S v1.6.0 (100 atoms): 280 s on 8 vCPUs (AMD EPYC).", "search for a cluster's structures on the learned potential PET-OMat-S v1.0.0 (100 atoms): 333 s on 8 vCPUs (AMD EPYC).", "PBEsol points of a first look at a cluster, in the DFT code, 6 runs (100 atoms): 82 to 512 s each on 16 vCPUs (AMD EPYC, Intel Xeon).", "PBEsol points of a first look at a cluster (first steps chosen on PET-MAD-S v1.6.0, corrected to them), in the DFT code, 5 runs (100 atoms): 388 to 1,306 s each on 16 vCPUs (Intel Xeon).", "PBEsol points of a first look at a cluster (first steps chosen on PET-OMat-S v1.0.0, corrected to them), in the DFT code, 6 runs (100 atoms): 117 to 397 s each on 16 vCPUs (AMD EPYC, Intel Xeon).", "PBEsol points that relax a cluster, in the DFT code, 2 runs (100 atoms): 50 to 63 s each on 16 vCPUs (AMD EPYC).", "PBEsol points that relax a cluster, with the search for lower states (first steps chosen on PET-OMat-S v1.0.0, corrected to them), in the DFT code, 2 runs (100 atoms): 833 to 873 s each on 32 vCPUs (Intel Xeon).", "PBEsol points that relax a cluster, with the search for lower states, in the DFT code, 2 runs (100 atoms): 771 to 1,054 s each on 32 vCPUs (Intel Xeon).", "r²SCAN+rVV10 points that relax a cluster, with the search for lower states (first steps chosen on PET-OMat-S v1.0.0, corrected to them), in the DFT code, 2 runs (100 atoms): 1,177 to 2,037 s each on 32 vCPUs (AMD EPYC 9755, Intel Xeon).", "RPBE points that relax a cluster, with the search for lower states (first steps chosen on PET-OMat-S v1.0.0, corrected to them), in the DFT code, 2 runs (100 atoms): 569 to 1,213 s each on 32 vCPUs (AMD EPYC, AMD EPYC 9755).", "PBEsol single points of a cluster lifted off its slab, with the search for lower states, in the DFT code, 2 runs (4 atoms): 24 to 58 s each on 8 vCPUs (AMD EPYC 9755)."]}